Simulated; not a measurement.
{"formula": "TiTe2", "space_group": "P-3m1", "property": "plasma frequency and Fermi velocity", "method": {"name": "r²SCAN+rVV10", "program": "The DFT code and BoltzTraP2 26.3.1", "known_error": "In our tests on 28 metals, its plasma frequencies missed the measured ones by 13% in the median and were mostly too high, most of all in the magnets Fe and FeSn, at 1.7 and 2.6 times the measured."}, "notes": ["BoltzTraP2 interpolated the bands from 776 irreducible k-points. The sums over the Fermi surface are at 300 K, without spin–orbit coupling. The plasma frequency is Drude's, unscreened. All electrons are taken to have one mean free path λ, which isn't calculated. Correlations that make electrons heavier are left out."], "caution": "The crystal's structure or ground state is in some doubt; see the notes after the results.", "values": {"plasma_frequency_eV": 2.73, "rms_fermi_velocity_1e5_m_per_s": 4.26, "resistivity_times_mean_free_path_1e-16_ohm_m2": 30.6, "lowest_plasma_frequency_eV": 1.87, "highest_plasma_frequency_eV": 3.07, "resistivity_times_mean_free_path_along_best_axis_1e-16_ohm_m2": 24.4, "resistivity_times_mean_free_path_along_worst_axis_1e-16_ohm_m2": 62.9}, "structure": {"cell": {"a": 3.78, "c": 6.622}, "sites": [["Ti", "1a", 0, 0, 0], ["Te", "2d", "1/3", "2/3", 0.2565]], "relaxed_in": "r²SCAN+rVV10", "starting_structure": "a guess, made by putting other elements into another crystal's structure, and relaxing or resizing it with learned potentials"}, "ground_state": {"method": "r²SCAN+rVV10", "program": "dft", "energy_above_hull_meV_per_atom": 0, "magnetic_order": "none"}, "notes_on_the_results": {"notes": ["The plasma frequency is 3.07 eV in the ab plane and 1.87 along c, with a root mean square of 2.73. On their own k-mesh, these sums have 0.43 states per eV and atom at the Fermi level.", "The resistivity times λ is 24.4 × 10⁻¹⁶ Ω m² in the ab plane and 62.9 along c, with a harmonic mean of 30.6.", "The remaining notes are on the crystal's structure and ground state.", "The crystal's relaxation began in space group P-3m1 with 9 atoms in the primitive cell, and ended within 0.03 Å of a smaller cell in that group.", "Only estimates put some other structures of this formula higher, so one may still be lower. They rest on stored DFT results in the DFT code's r²SCAN, shifted by a fit to the scale of the DFT code's r²SCAN+rVV10. Only the shift depends on structures that a learned potential relaxed."]}, "run_times": {"this_property": ["r²SCAN+rVV10 single point with band energies, 4 runs (3 atoms, 648 k-points): from 9 s (bands at 107 k-points) to 13 s (bands at 320 k-points) on 4 vCPUs (AMD EPYC), summing to 44 s.", "r²SCAN+rVV10 single point with band energies (3 atoms, 648 k-points, bands at 776 k-points): 7 s on 16 vCPUs (AMD EPYC).", "BoltzTraP2, band interpolation and Boltzmann transport, 3 runs (3 atoms, 4 bands): from 5 s (107 irreducible k-points) to 7 s (776 irreducible k-points) on 4 vCPUs (Intel Xeon), summing to 18 s.", "Together these used 6.0 vCPU-minutes."]}}